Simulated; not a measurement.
{"formula": "Li2PbO2", "space_group": "P-1", "property": "orbital make-up of the electronic states", "method": {"name": "r²SCAN, with Löwdin's projections of the states", "program": "our DFT code", "known_error": "In our tests on 61 crystals, our DFT code and VASP agreed within 0.05 eV on a centre and 1 point on a share nine times in ten, but another choice of orbitals often changes a share by 10 to 60% of itself, and typically moves a centre by 0.1 eV, or by 0.3 for an early metal's d and 0.7 for a metal's p."}, "notes": ["Our DFT code projects the states on free atoms' orbitals, made orthogonal by Löwdin's method, and our own script averages over energy, so counts and shares are approximate.", "A shell's centre is the mean energy of the middle 80% of its filled states, over all its element's atoms, and its marks are the means around their 10% and 90% points. Its count includes its share of the bonds, so a formally empty shell has one too.", "What a shell has below the lowest energy that is counted, as in the 2s bands of N, O and F, is left out, so its count can be short.", "Energies are from the valence-band top, and states are counted down to −12 eV, or −17 for Pb 6s. A shell may have gaps between its marks, so its centre is a mean and needn't be a level. Weight in a distant band can pull a mark far out, and the centre too.", "The shares of the highest filled and the lowest empty state are means over any states that are degenerate with them. Those within 0.3 eV can differ, since a flatter band nearby can outweigh that state.", "The rest of the states lies in shells that aren't named, such as most elements' outer s, or in no orbital, as between the atoms. Most metals' empty p shells aren't projected on, so their neighbours' counts and shares take in part of that weight.", "These states are calculated without spin–orbit coupling, which would split Pb 6p.", "The remaining notes are on the crystal's structure and ground state.", "The gap in r²SCAN is typically 20 to 30% too narrow, by our tests."], "values": {"filled_shells": {"Pb 6s": {"electrons_per_atom": 1.6, "centre_eV": -6.16, "lower_mark_eV": -7.8, "upper_mark_eV": -0.8}, "Pb 6p": {"electrons_per_atom": 1.3, "centre_eV": -2.42, "lower_mark_eV": -4.3, "upper_mark_eV": -0.5}, "O 2p": {"electrons_per_atom": 5.2, "centre_eV": -1.85, "lower_mark_eV": -4.0, "upper_mark_eV": -0.7}}, "shares_within_0.3_eV_of_the_valence_band_top_percent": {"O 2p": 66, "Pb 6p": 15, "Pb 6s": 15, "the rest": 4}, "shares_within_0.3_eV_of_the_conduction_band_bottom_percent": {"Pb 6p": 67, "O 2p": 17, "Pb 6s": 4, "the rest": 12}, "shares_of_the_highest_filled_state_percent": {"O 2p": 65, "Pb 6s": 18, "Pb 6p": 14, "the rest": 3}, "shares_of_the_lowest_empty_state_percent": {"Pb 6p": 73, "O 2p": 14, "Pb 6s": 2, "the rest": 11}}, "structure": {"cell": {"a": 6.228, "b": 6.808, "c": 7.74, "alpha": 73.25, "beta": 74.89, "gamma": 60.89}, "sites": [["Li", "2i", 0.1648, 0.2497, 0.1572], ["Li", "2i", 0.2, 0.365, 0.4826], ["Li", "2i", 0.2664, 0.5072, 0.8235], ["Li", "2i", 0.3243, 0.5542, 0.1146], ["Pb", "2i", 0.2565, 0.9902, 0.8424], ["Pb", "2i", 0.2649, 0.7615, 0.4526], ["O", "2i", 0.0422, 0.5992, 0.6394], ["O", "2i", 0.0462, 0.7821, 0.9604], ["O", "2i", 0.4507, 0.2807, 1.0075], ["O", "2i", 0.4633, 0.432, 0.3478]], "relaxed_in": "r²SCAN", "starting_structure": "a guess, made by putting other elements into another crystal's structure, and relaxing or resizing it with learned potentials"}, "ground_state": {"method": "r²SCAN", "program": "our DFT code", "energy_above_hull_meV_per_atom": 46, "magnetic_order": "none"}, "run_times": {"this_property": ["Our DFT code, r²SCAN single point with density of states (20 atoms, 100 k-points, 880-point k-mesh for the density of states): 77 s on 16 vCPUs (Intel Xeon)."]}}